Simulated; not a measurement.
{"reaction": "W(CO)5 + H2O → WH(OH)(CO)5", "what": "Oxidative addition in the gas: the metal inserts into the O–H bond of H2O.", "about": "One reaction of two uncharged molecules in the gas. The first is a precursor for atomic layer or chemical vapour deposition, a fragment of one or the product of its earlier exchanges, and the other a co-reactant, etchant, by-product or radical that it may meet. Such reactions run where doses overlap, and are only analogues of those on a surface. The reaction was listed by rule, so the same pair may react faster in another way, and its molecules may never have been made. Each is taken as a monomer, though some, such as BH3 and many of Al's, dimerise. Formulas show which atoms are joined, and no multiple bonds.", "method": {"program": "PySCF 2.15.1, in Gaussian basis sets with density fitting. Elements beyond Kr have scalar-relativistic core potentials, and lighter ones no relativity.", "search": "The learned potential OrbMol-v2 searched each molecule's shapes, conformers and spins. It sought the path from random guesses with the bonds half made, and by drawing the free molecules together, and followed each saddle down on both sides. Isomers of one complex are taken to interconvert freely.", "structures": "The lowest few forms of each molecule and the lowest path's saddles were relaxed in ωB97X-D3(BJ), in def2-TZVP with def2-SVP on C and H. So were that path's intermediates, and the reactants' complex and the deepest one where the potential binds them by over 34 kJ/mol, in one whole spin. That functional also gave the harmonic vibrations (by finite differences), the dipoles, the Mayer bond orders and the Hirshfeld charges, whose free atoms are spherical, spin-restricted Hartree–Fock ones.", "energies": "Single points on those structures in def2-TZVPD, with no counterpoise correction. ωB97M-V is the main method, and each molecule has the spin that is lowest in it. Open shells are unrestricted, and so is a singlet saddle, pair's complex or molecule with a partly filled d shell, where ωB97X-D3(BJ) finds that lower. Those states were tested for stability only in that functional, from which the others start. The d⁰ molecules of Cr, Ru and Os were tested too, unless a doubt says otherwise, but are taken as open shells only where all four functionals prefer that by 8 kJ/mol or more, since exact exchange favours it. Other singlet molecules are restricted and untested. r²SCAN has no exact exchange, and usually puts barriers too low. Spin–orbit coupling is left out, but for the levels of free O, OH and halogen atoms, which are from separate first-order PBE0 runs in our DFT code.", "CCSD(T)": "On restricted Hartree–Fock orbitals with a frozen core, in def2-TZVPP, plus MP2's change on going to def2-QZVPP. It isn't extrapolated to a complete basis. Transition metals' outer s and p shells, and the d shells of Ga to Br and In to I, are correlated in these valence bases with no counterpoise correction, which overbinds their saddles and complexes (by up to 26 kJ/mol, or 39%, in a few tests in MP2).", "thermal_terms": "Ideal gases at 1 bar, of rigid rotors with unscaled harmonic vibrations, each in one conformer. The entropy of modes under about 100 cm⁻¹ is damped by Grimme's formula. All the methods share these terms.", "rates": "Transition-state theory from the free reactants over each saddle, with Eckart's tunnelling. That is in series with their meeting, as hard spheres 5 Å across, and with the products' parting, by detailed balance with such a meeting (or for a single product, with its falling apart at kT/h). They're forward rates, in the limit of high pressure, with any complex in a steady state. An error of 10 kJ/mol changes one eightfold at 300 °C. The shared entropies' error can be tenfold too, and isn't in the spread."}, "known_errors": ["Against measurements on small molecules, ωB97M-V missed three of our five marks. Its reaction enthalpies are off by 7 kJ/mol on average (8%) in 27 cases with no transition metal, which passed, and by 20 (24%) in 14 with one, which missed. Its 16 rates of abstraction are off threefold on average, which passed. Its 12 other rates are off twentyfold, and their changes between like cases by 106%, which missed. The worst are its only two of transition metals: Ti(NMe2)4 with NH3 is ten million times too slow, for no known reason, and Fe(CO)4 with H2, which changes spin, 20,000 times too fast. Its 20 activation energies are off by 7 kJ/mol (42%), which missed. In that order CCSD(T), which lacks that Ti case, is off by 6%, 16%, elevenfold, eightfold and 21%. Four more cases have no calculated rate. Nearly all the rates are of silanes and germanes, and none is of Mo, W, Ru, Rh or Ir, nor of an exchange between centres, a silylation, an addition to an oxo or a transfer of O.", "In 47 random cases with a rate, most of them small, a separate search from other random starts gave one over ten times higher in 1 (2%), by 300,000 times, and over ten times lower in 2.", "DFT refines only the potential's lowest saddle for a stage, unless that fails. "], "molecules": {"W(CO)5": {"spin": "singlet", "charges_e": ["W +0.13"], "dipole_D": 3.02, "symmetry_number": 4}, "H2O": {"spin": "singlet", "reacting_bonds": ["O–H 0.96 Å, order 1.00"], "dipole_D": 2.05, "symmetry_number": 2}, "WH(OH)(CO)5": {"spin": "singlet", "reacting_bonds": ["W–O 2.06 Å, order 0.91", "W–H 1.75 Å, order 0.65"], "charges_e": ["W +0.13"], "dipole_D": 0.73, "symmetry_number": 1}}, "the_parted_bond_in_the_product": "O–H 3.64 Å, order 0.04", "reaction_enthalpy_at_298_K_kJ_mol": {"ωB97M-V": -32.9, "PW6B95-D3(BJ)": -6.4, "PBE0-D3(BJ)": -3.2, "r²SCAN-D4": -8.5, "CCSD(T)": -23.0, "range": "29.7 kJ/mol, 201% of their mean size", "signs": "agree"}, "of_which_zero_point_kJ_mol": -1.4, "reaction_entropy_at_298_K_J_mol_K": -131.5, "ωB97M-V_reaction_free_energy_at_1_bar_kJ_mol": {"100 °C": 16.3, "200 °C": 29.3, "300 °C": 42.1, "400 °C": 54.7}, "paths": [{"whole_spin": "singlet", "tries": 280, "path": "The lowest found. A lower one may exist.", "stages": [{"saddle_between": "the reactants' complex and the product, by descents in DFT", "imaginary_mode_cm-1": "1200i", "enthalpy_over_the_free_reactants_at_298_K_kJ_mol": {"ωB97M-V": 76.1, "PW6B95-D3(BJ)": 87.7, "PBE0-D3(BJ)": 85.5, "r²SCAN-D4": 72.2, "CCSD(T)": 77.3, "range": "15.5 kJ/mol, 19% of their mean size", "signs": "agree"}, "of_which_zero_point_kJ_mol": -6.1, "entropy_at_298_K_J_mol_K": -131.9, "parting": ["O–H 1.57 Å, order 0.22"], "forming": ["W–O 2.19 Å, order 0.61", "W–H 1.74 Å, order 0.52"], "other_bonds_between_the_two": ["C–H 1.78 Å, order 0.17"], "charge_on_the_first_reactants_atoms_e": 0.14, "structure_Å": "W 0.00 0.00 0.00; C -0.56 1.71 -1.05; O -0.83 2.65 -1.63; C 0.60 -1.75 0.90; O 0.96 -2.71 1.40; C 0.59 1.09 1.62; O 0.94 1.70 2.52; C 1.88 0.28 -0.60; O 2.97 0.44 -0.94; C -1.97 -0.15 0.89; O -3.00 -0.23 1.35; O -0.85 -1.07 -1.71; H -0.75 -2.03 -1.64; H 0.62 -0.59 -1.51"}], "lowest_complexes_found": [{"what": "the reactants' complex", "enthalpy_over_the_free_reactants_at_298_K_kJ_mol": {"ωB97M-V": -85.3, "PW6B95-D3(BJ)": -83.0, "PBE0-D3(BJ)": -84.7, "r²SCAN-D4": -89.4, "range": "6.4 kJ/mol, 7% of their mean size", "signs": "agree"}, "entropy_at_298_K_J_mol_K": -124.8, "parting": ["O–H 0.97 Å, order 0.96"], "forming": ["W–O 2.36 Å, order 0.29", "W–H 2.88 Å, order 0.00"], "charge_on_the_first_reactants_atoms_e": -0.23}]}], "rates": {"°C": [100, 200, 300, 400], "log10_rate_constant_cm3_per_molecule_and_s": {"ωB97M-V": [-23.5, -21.3, -19.7, -18.6], "PW6B95-D3(BJ)": [-25.1, -22.5, -20.8, -19.5], "PBE0-D3(BJ)": [-24.8, -22.3, -20.6, -19.3], "r²SCAN-D4": [-23.0, -20.8, -19.4, -18.3], "CCSD(T)": [-23.7, -21.4, -19.8, -18.7], "range": [2.1, 1.7, 1.4, 1.2]}, "ωB97M-V_log10_chance_per_collision": [-14.2, -12.0, -10.5, -9.4], "ωB97M-V_limited_at_300_°C_by": "a saddle", "ωB97M-V_tunnelling_factor_at_the_highest_saddle": [2.9, 1.9, 1.5, 1.3]}, "doubts": ["A single product has to lose its energy in collisions, so at a reactor's low pressure the rate can be far lower, or the product may fall apart in another way.", "Some of these results are doubtful; see the notes after them."], "notes_on_the_results": {"doubts": ["The product's values are for its lowest isomer, whose new ligands are 146° apart. The path may end in a higher isomer that has them side by side, and no way between the two was sought."]}, "run_times": ["search over shapes, conformers and spins, with the learned potential OrbMol-v2, 3 runs (3 to 14 atoms): 13 to 99 s each on 4 vCPUs (AMD EPYC, Intel Xeon).", "ωB97X-D3(BJ) relaxations and vibrations, and single points in four functionals, in PySCF (11 atoms): 1,196 s on 8 vCPUs (AMD EPYC).", "ωB97X-D3(BJ) relaxations and vibrations, and single points in four functionals, in PySCF (3 atoms): 18 s on 4 vCPUs (AMD EPYC).", "ωB97X-D3(BJ) relaxations and vibrations, and single points in four functionals, in PySCF (14 atoms): 1,971 s on 16 vCPUs (AMD EPYC).", "search for a reaction's path, with the learned potential OrbMol-v2, 3 runs (14 atoms): 170 to 558 s each on 16 vCPUs (AMD EPYC, Intel Xeon).", "ωB97X-D3(BJ) saddle search and vibrations, and single points in four functionals, in PySCF (14 atoms): 2,244 s on 16 vCPUs (AMD EPYC).", "ωB97X-D3(BJ) relaxation of a complex, its vibrations, and single points in four functionals, in PySCF (14 atoms): 1,822 s on 16 vCPUs (AMD EPYC).", "CCSD(T) in a triple-zeta basis, and MP2 in that and a quadruple-zeta one, in PySCF, 3 runs (11 to 14 atoms): 2,952 to 7,936 s each on 32 vCPUs (AMD EPYC, Intel Xeon).", "CCSD(T) in a triple-zeta basis, and MP2 in that and a quadruple-zeta one, in PySCF (3 atoms): 5 s on 4 vCPUs (AMD EPYC)."]}